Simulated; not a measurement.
{"series": "Selective deposition: ZrCl₄ [zirconium tetrachloride] on a layer of each inhibitor on bare W(110)", "what_changes": "the inhibitor", "about": "These values are gathered from the members' own records, and the series may have further members that aren't given here. A pair of members is compared in the methods that have both. The methods disagree on it if two put it in opposite orders, each by more than any stated margin, and it's otherwise too close to tell if one is within that margin. Signs are counted likewise. A percentage is null where the mean size is within the margin. Agreement between methods doesn't show that they're right.", "quantities": [{"quantity": "the whole precursor's adsorption energy on the full layer, in eV", "methods_and_checks": ["Plane-wave PAW DFT on slabs in the DFT code. Learned potentials proposed the structures, r²SCAN+rVV10 converged them, and any other method is a single point on those. Energies have no zero-point terms. Each member has the fastest of its searched reactions, by transition-state theory at 250 °C and 10 Pa, so the sort can change along the series. A product can fall back until its by-product leaves, or until a further step uses it up, which is assumed to take a second. An H atom that splits off an arriving molecule on a metal is assumed not to return. The layer is one packing in a small periodic cell, on an ideal slab, and a missing molecule repeats in every cell. A real layer has a range of gaps, and boundaries and dirt, and can spread aside to make room. A co-reactant can also change it, as by hydrolysing a silane's remaining ligands. So these numbers don't say whether a real film grows. No barrier in a layer has been checked against a measurement. Forty cases on layers were searched again, from another seed and with twice the effort. In r²SCAN+rVV10, 76 bound states moved by 0.06 eV on average (5% of the binding), and three were lower by 0.2 to 0.9 eV. 126 reactions' tops moved by 0.15 eV (13% of their mean distance from the gas's level): 12 were lower by 0.2 to 1.3 eV, and 14 higher by 0.2 to 1.0. So the fastest rate at 250 °C moved over a hundredfold on 17 of 75 faces. Both searches share their potentials and their rules for sites, and can miss the same path. These are calculated steps on ideal slabs, and no forecast of whether or where a film grows, even where the methods agree. A rule that we built on such steps called 22 of 50 published cases of selective deposition rightly (44%), where always saying “no selectivity” gets 25."], "members": [{"member": "BuSH [butanethiol]", "r²SCAN+rVV10": -0.39, "rev-vdW-DF2": -0.36, "optB88-vdW": -0.5}, {"member": "SiMe₃(NMe₂) [(dimethylamino)trimethylsilane]", "r²SCAN+rVV10": -1.77, "rev-vdW-DF2": -1.46, "optB88-vdW": -1.54}, {"member": "aniline", "r²SCAN+rVV10": -0.8, "rev-vdW-DF2": -0.63, "optB88-vdW": -0.8}], "agreement": {"margin": 0.1, "all methods": {"on_each_member's_sign": {"agree": 3, "disagree": 0}, "on_each_pair's_order": {"agree": 3, "disagree": 0}}, "rev-vdW-DF2 against r²SCAN+rVV10": {"on_each_member's_sign": {"agree": 3, "disagree": 0}, "on_each_pair's_order": {"agree": 3, "disagree": 0}, "mean_difference": 0.17, "mean_absolute_difference_as_percent_of_the_mean_size": 17.2, "mean_absolute_difference_in_changes_between_members_as_percent_of_their_mean_size": 20.3}, "optB88-vdW against r²SCAN+rVV10": {"on_each_member's_sign": {"agree": 3, "disagree": 0}, "on_each_pair's_order": {"agree": 3, "disagree": 0}, "mean_difference": 0.04, "mean_absolute_difference_as_percent_of_the_mean_size": 11.5, "mean_absolute_difference_in_changes_between_members_as_percent_of_their_mean_size": 24.6}}}, {"quantity": "the energy of the fastest reaction's top on the full layer, from the reactants, in eV", "methods_and_checks": ["Plane-wave PAW DFT on slabs in the DFT code. Learned potentials proposed the structures, r²SCAN+rVV10 converged them, and any other method is a single point on those. Energies have no zero-point terms. Each member has the fastest of its searched reactions, by transition-state theory at 250 °C and 10 Pa, so the sort can change along the series. A product can fall back until its by-product leaves, or until a further step uses it up, which is assumed to take a second. An H atom that splits off an arriving molecule on a metal is assumed not to return. The layer is one packing in a small periodic cell, on an ideal slab, and a missing molecule repeats in every cell. A real layer has a range of gaps, and boundaries and dirt, and can spread aside to make room. A co-reactant can also change it, as by hydrolysing a silane's remaining ligands. So these numbers don't say whether a real film grows. No barrier in a layer has been checked against a measurement. Forty cases on layers were searched again, from another seed and with twice the effort. In r²SCAN+rVV10, 76 bound states moved by 0.06 eV on average (5% of the binding), and three were lower by 0.2 to 0.9 eV. 126 reactions' tops moved by 0.15 eV (13% of their mean distance from the gas's level): 12 were lower by 0.2 to 1.3 eV, and 14 higher by 0.2 to 1.0. So the fastest rate at 250 °C moved over a hundredfold on 17 of 75 faces. Both searches share their potentials and their rules for sites, and can miss the same path. These are calculated steps on ideal slabs, and no forecast of whether or where a film grows, even where the methods agree. A rule that we built on such steps called 22 of 50 published cases of selective deposition rightly (44%), where always saying “no selectivity” gets 25."], "members": [{"member": "BuSH [butanethiol]", "note": "ZrCl₄ → ZrCl₃* + Cl*. Its top is a constrained structure, and no saddle.", "r²SCAN+rVV10": 3.16, "rev-vdW-DF2": 3.68, "optB88-vdW": 3.57}, {"member": "SiMe₃(NMe₂) [(dimethylamino)trimethylsilane]", "note": "ZrCl₄ → ZrCl₃* + Cl*. Somewhere on its path inhibitors have moved across the face, with no barrier calculated for that.", "r²SCAN+rVV10": -1.53, "rev-vdW-DF2": -1.23, "optB88-vdW": -1.32}, {"member": "aniline", "note": "ZrCl₄ → ZrCl₃* + Cl*. It's taken to have no barrier, which DFT didn't test."}], "agreement": {"margin": 0.1, "all methods": {"on_each_member's_sign": {"agree": 2, "disagree": 0}, "on_each_pair's_order": {"agree": 1, "disagree": 0}}, "rev-vdW-DF2 against r²SCAN+rVV10": {"on_each_member's_sign": {"agree": 2, "disagree": 0}, "on_each_pair's_order": {"agree": 1, "disagree": 0}, "mean_difference": 0.41, "mean_absolute_difference_as_percent_of_the_mean_size": 17.5, "mean_absolute_difference_in_changes_between_members_as_percent_of_their_mean_size": 4.7}, "optB88-vdW against r²SCAN+rVV10": {"on_each_member's_sign": {"agree": 2, "disagree": 0}, "on_each_pair's_order": {"agree": 1, "disagree": 0}, "mean_difference": 0.31, "mean_absolute_difference_as_percent_of_the_mean_size": 13.2, "mean_absolute_difference_in_changes_between_members_as_percent_of_their_mean_size": 4.3}}}, {"quantity": "the whole precursor's adsorption energy on the layer with one molecule missing, in eV", "methods_and_checks": ["Plane-wave PAW DFT on slabs in the DFT code. Learned potentials proposed the structures, r²SCAN+rVV10 converged them, and any other method is a single point on those. Energies have no zero-point terms. Each member has the fastest of its searched reactions, by transition-state theory at 250 °C and 10 Pa, so the sort can change along the series. A product can fall back until its by-product leaves, or until a further step uses it up, which is assumed to take a second. An H atom that splits off an arriving molecule on a metal is assumed not to return. The layer is one packing in a small periodic cell, on an ideal slab, and a missing molecule repeats in every cell. A real layer has a range of gaps, and boundaries and dirt, and can spread aside to make room. A co-reactant can also change it, as by hydrolysing a silane's remaining ligands. So these numbers don't say whether a real film grows. No barrier in a layer has been checked against a measurement. Forty cases on layers were searched again, from another seed and with twice the effort. In r²SCAN+rVV10, 76 bound states moved by 0.06 eV on average (5% of the binding), and three were lower by 0.2 to 0.9 eV. 126 reactions' tops moved by 0.15 eV (13% of their mean distance from the gas's level): 12 were lower by 0.2 to 1.3 eV, and 14 higher by 0.2 to 1.0. So the fastest rate at 250 °C moved over a hundredfold on 17 of 75 faces. Both searches share their potentials and their rules for sites, and can miss the same path. These are calculated steps on ideal slabs, and no forecast of whether or where a film grows, even where the methods agree. A rule that we built on such steps called 22 of 50 published cases of selective deposition rightly (44%), where always saying “no selectivity” gets 25."], "members": [{"member": "BuSH [butanethiol]", "note": "It binds more strongly beyond a barrier to its entry.", "r²SCAN+rVV10": -0.52, "rev-vdW-DF2": -0.4, "optB88-vdW": -0.63}, {"member": "SiMe₃(NMe₂) [(dimethylamino)trimethylsilane]", "r²SCAN+rVV10": -3.92, "rev-vdW-DF2": -3.55, "optB88-vdW": -3.62}, {"member": "aniline", "r²SCAN+rVV10": -3.05, "rev-vdW-DF2": -2.68, "optB88-vdW": -2.73}], "agreement": {"margin": 0.1, "all methods": {"on_each_member's_sign": {"agree": 3, "disagree": 0}, "on_each_pair's_order": {"agree": 3, "disagree": 0}}, "rev-vdW-DF2 against r²SCAN+rVV10": {"on_each_member's_sign": {"agree": 3, "disagree": 0}, "on_each_pair's_order": {"agree": 3, "disagree": 0}, "mean_difference": 0.287, "mean_absolute_difference_as_percent_of_the_mean_size": 11.5, "mean_absolute_difference_in_changes_between_members_as_percent_of_their_mean_size": 7.4}, "optB88-vdW against r²SCAN+rVV10": {"on_each_member's_sign": {"agree": 3, "disagree": 0}, "on_each_pair's_order": {"agree": 3, "disagree": 0}, "mean_difference": 0.17, "mean_absolute_difference_as_percent_of_the_mean_size": 9.7, "mean_absolute_difference_in_changes_between_members_as_percent_of_their_mean_size": 12.6}}}, {"quantity": "the energy of the fastest reaction's top on the layer with one molecule missing, from the reactants, in eV", "methods_and_checks": ["Plane-wave PAW DFT on slabs in the DFT code. Learned potentials proposed the structures, r²SCAN+rVV10 converged them, and any other method is a single point on those. Energies have no zero-point terms. Each member has the fastest of its searched reactions, by transition-state theory at 250 °C and 10 Pa, so the sort can change along the series. A product can fall back until its by-product leaves, or until a further step uses it up, which is assumed to take a second. An H atom that splits off an arriving molecule on a metal is assumed not to return. The layer is one packing in a small periodic cell, on an ideal slab, and a missing molecule repeats in every cell. A real layer has a range of gaps, and boundaries and dirt, and can spread aside to make room. A co-reactant can also change it, as by hydrolysing a silane's remaining ligands. So these numbers don't say whether a real film grows. No barrier in a layer has been checked against a measurement. Forty cases on layers were searched again, from another seed and with twice the effort. In r²SCAN+rVV10, 76 bound states moved by 0.06 eV on average (5% of the binding), and three were lower by 0.2 to 0.9 eV. 126 reactions' tops moved by 0.15 eV (13% of their mean distance from the gas's level): 12 were lower by 0.2 to 1.3 eV, and 14 higher by 0.2 to 1.0. So the fastest rate at 250 °C moved over a hundredfold on 17 of 75 faces. Both searches share their potentials and their rules for sites, and can miss the same path. These are calculated steps on ideal slabs, and no forecast of whether or where a film grows, even where the methods agree. A rule that we built on such steps called 22 of 50 published cases of selective deposition rightly (44%), where always saying “no selectivity” gets 25."], "members": [{"member": "BuSH [butanethiol]", "note": "[C₄H₉S]* + ZrCl₄ → Cl* + [C₄H₉S]ZrCl₃*, where the inhibitor's group is in square brackets. Its top is a constrained structure, and no saddle.", "r²SCAN+rVV10": 0.39, "rev-vdW-DF2": 0.64, "optB88-vdW": 0.34}, {"member": "SiMe₃(NMe₂) [(dimethylamino)trimethylsilane]", "note": "ZrCl₄ → ZrCl₃* + Cl*.", "r²SCAN+rVV10": -3.56, "rev-vdW-DF2": -3.2, "optB88-vdW": -3.25}, {"member": "aniline", "note": "No further reaction was searched, since in the learned potential the precursor reacts freely with the face itself. The products of scission of its Zr–Cl bond didn't keep their bonds as DFT relaxed them."}], "agreement": {"margin": 0.1, "all methods": {"on_each_member's_sign": {"agree": 2, "disagree": 0}, "on_each_pair's_order": {"agree": 1, "disagree": 0}}, "rev-vdW-DF2 against r²SCAN+rVV10": {"on_each_member's_sign": {"agree": 2, "disagree": 0}, "on_each_pair's_order": {"agree": 1, "disagree": 0}, "mean_difference": 0.305, "mean_absolute_difference_as_percent_of_the_mean_size": 15.4, "mean_absolute_difference_in_changes_between_members_as_percent_of_their_mean_size": 2.8}, "optB88-vdW against r²SCAN+rVV10": {"on_each_member's_sign": {"agree": 2, "disagree": 0}, "on_each_pair's_order": {"agree": 1, "disagree": 0}, "mean_difference": 0.13, "mean_absolute_difference_as_percent_of_the_mean_size": 9.1, "mean_absolute_difference_in_changes_between_members_as_percent_of_their_mean_size": 9.1}}}]}